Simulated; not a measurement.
{"material": "P6₃/mmc Hf(10-10) on Fm-3m BaSe(100)", "family": "metals on semiconductors and insulators", "design": {"substrate": "BaSe", "film": "Hf", "fit": 1}, "method": "One abrupt interface between two stoichiometric slabs in vacuum, at 0 K, with the film strained to the substrate. Indices are on the axes of each space group's standard setting. Each crystal was relaxed beforehand in r²SCAN+rVV10 in VASP. The learned potential PET-MAD ranked its faces and endings, and with D3 chose the arrangement, and but for magnetic metals and some other magnets set the film's thinning and inner displacements and each slab's far face, which DFT holds as they are. r²SCAN+rVV10 in our DFT code (PAW, 480 eV, dipole correction) relaxed up to 6 Å on each side of the interface, and the same atoms of each slab alone, for up to three pairs of endings. The values are those of the pair with the highest work of separation less the cost of its two cuts, which is the potential's less what the bare slabs gain in DFT. Band edges are those of the unstrained bulk crystals in HSE06, plus any spin–orbit shift from r²SCAN in VASP, lined up by the atoms' potentials in each slab's middle, and followed to the interface along any field there.", "check_against_measurements": {"summary": "The barriers were compared with published measurements on 249 pairs, whatever face was measured and with a pair's two barriers related by its measured gap, and were 0.45 eV off for electrons and 0.53 for holes (root mean square), with the largest misses on wide gaps. Their differences between two substrates under one metal beat predicting none, though for electrons only narrowly without the gaps of over 5 eV, but those between two metals on one substrate didn't: they were 0.44 eV off against 0.38, though 70% of those measured at 0.2 eV or more had the right sign. The works were compared with those of 62 pairs, mostly from liquid drops on ceramics or glass and then raised by 28% (the median by which the solid metals' calculated surface energies exceed their liquids' measured surface tensions), and were 0.76 J/m² too high on average, most of all on nitrides, SiC and diamond, and their differences were worse than predicting none (1.04 against 0.54 J/m²). The dipole is unchecked. Where two metals' barriers were calculated to differ by 0.65 eV or more, the measured difference was typically a third of that, so a ranking of metals is the calculation's, and may not hold in real contacts. The 25 electron barriers that were calculated at 0.6 eV or less, with 1.5 eV or more for holes, were 0.5 eV too low on average. About a fifth of the library was added after this comparison: most of its magnets, ordered alloys and semimetals, every crystal of over 24 atoms, and those with Pr, Nd or a noble gas. Eleven electron barriers with those metals, seven of them Cr's, were then 0.77 eV off, or 0.43 without Cr on BN, which was 2.2 eV too low. Three more were stopped unfinished.", "properties": {"electron barrier": {"bar": "missed, with an error in a change of substrate of 0.63 eV, against a bar of 0.40 and 1.31 for predicting no change", "least_change_taken_as_resolved": "0.65 eV"}, "hole barrier": {"bar": "missed, with an error in a change of substrate of 0.80 eV, against a bar of 0.40 and 1.71 for predicting no change", "least_change_taken_as_resolved": "0.8 eV"}}, "failed": {"a barrier's change between two metals on one substrate": "an error of 0.44 eV, against a bar of 0.40 and 0.38 for predicting no change", "work of separation": "an error in a change of 1.04 J/m², against a bar of 0.45 and 0.54 for predicting no change"}}, "known_limit": "Against measurements of liquid metals on crystals with a gap, this method's works of separation did worse than predicting no change. They are those of ideal, clean faces, and can be many times the measured ones, above all on diamond, SiC and nitrides. Our DFT code often warns that a k-mesh, which is shifted off Γ, lacks the crystal's symmetry. For 107 bulk crystals with that warning, the HSE06 gaps were within 0.1 eV of VASP's. Its effect on the slabs is untested.", "warnings": ["Nothing tests how far the two crystals would react in time, or whether this interface could be grown. Other faces, endings or oxygen contents can give very different values."], "caution": "Some of these results are doubtful; see the notes after them.", "substrate": {"formula": "BaSe", "space_group": "Fm-3m", "lattice_lengths_A": [6.609, 6.609, 6.609], "face": "(100)", "cells_in_the_ending": 1, "outer_planes_before_relaxing": "BaSe, BaSe at 3.3 Å", "on_the_relaxed_bare_face": "each element's outermost atom lies at a depth of 0.0 Å for Se and 0.0 Å for Ba", "hse06_gap_eV": 2.67, "r2scan_rvv10_gap_without_spin_orbit_coupling_eV": 2.31, "spin_orbit_coupling_included": true, "bare_ionisation_energy_eV": 4.77, "bare_electron_affinity_eV": 2.1}, "film": {"formula": "Hf", "space_group": "P6_3/mmc", "lattice_lengths_A": [3.183, 3.183, 5.022], "face": "(10-10)", "cells_in_the_ending": 1, "outer_planes_before_relaxing": "Hf, Hf at 0.9 Å, Hf at 2.8 Å", "note": "The lattice lengths are the unstrained crystal's, and the bare levels the strained film's.", "bare_work_function_eV": 3.95}, "fit": "4 cells of Hf(10-10) on 3 of BaSe(100), with [1-210] along [001], in 65.5 Å² and 76 atoms; the film is strained by +3.8% and −1.3% in the plane and −1.1% along its normal", "values": {"electron_barrier_eV": 0.1, "hole_barrier_eV": 2.57, "work_of_separation_J_per_m2": 1.13, "shortest_distance_across_A": 2.89, "interface_dipole_eV": 1.75}, "standard_errors": {"electron_barrier_eV": 0.2, "hole_barrier_eV": 0.2, "interface_dipole_eV": 0.2}, "definitions": {"electron_barrier_eV": "The substrate's conduction edge less the Fermi level.", "hole_barrier_eV": "The Fermi level less the substrate's valence edge.", "work_of_separation_J_per_m2": "The energy to part the interface into two relaxed slabs, with the film still strained.", "shortest_distance_across_A": "The shortest distance between an atom of the substrate and one of the film.", "interface_dipole_eV": "How far joining raises the film's levels against the substrate's, from where a common vacuum level puts them.", "standard_errors": "Rough allowances for tied endings, a field in a slab, charge in r²SCAN's bands or a semimetal's gap on the k-mesh. They aren't statistical, and leave out the method's own error."}, "search": ["the learned potential PET-MAD, with D3's dispersion, relaxed 32 placings, and has a work of separation of 1.26 J/m² for this one", "BaSe ends, before relaxing and in one cell of its face, in BaSe, BaSe at 3.3 Å", "Hf ends, before relaxing and in one cell of its face, in Hf, Hf at 0.9 Å, Hf at 2.8 Å"], "other_endings": [], "bonding": "shortest distance across 2.89 Å (Hf–Se, the film's atom first); contacts within 1.17 times their covalent radii and 0.7 Å of both atoms' shortest: Hf–Se 12.2 per nm² at 2.89–2.95 Å, Hf–Ba 12.2 per nm² at 3.41–3.63 Å", "structure": {"cell_A": [[4.673, 4.673, 0.0], [-9.347, 4.673, 0.0], [0.0, 0.0, 44.8]], "symbols": "Ba Se Ba Se Ba Se Ba Se Ba Se Ba Se Ba Se Ba Se Ba Se Ba Se Ba Se Ba Se Ba Se Ba Se Ba Se Ba Se Ba Se Ba Se Hf Hf Hf Hf Hf Hf Hf Hf Hf Hf Hf Hf Hf Hf Hf Hf Hf Hf Hf Hf Hf Hf Hf Hf Hf Hf Hf Hf Hf Hf Hf Hf Hf Hf Hf Hf Hf Hf Hf Hf", "substrate_atoms": 36, "positions_from_the_learned_potential_A": [[-2.33, 7.01, 7.09], [-4.67, 4.68, 7.07], [-4.67, 4.68, 10.32], [-2.34, 7.02, 10.33], [-2.34, 7.01, 13.64], [-4.67, 4.67, 13.64], [-4.67, 4.67, 16.95], [-2.34, 7.01, 16.95], [-2.36, 7.03, 20.21], [-4.67, 4.67, 20.29], [-4.51, 4.49, 23.53], [-2.6, 7.27, 24.09], [2.34, 2.34, 7.09], [0.0, 0.01, 7.07], [0.0, 0.01, 10.32], [2.34, 2.34, 10.33], [2.34, 2.34, 13.64], [0.0, 0.0, 13.64], [0.0, 0.0, 16.95], [-7.01, 7.01, 16.95], [-6.99, 6.98, 20.21], [-4.68, 9.35, 20.29], [-0.17, 0.16, 23.54], [-6.75, 6.75, 24.08], [-2.33, 2.34, 7.09], [0.0, 4.68, 7.07], [0.0, 4.68, 10.32], [-2.34, 2.34, 10.33], [-2.34, 2.34, 13.64], [0.0, 4.67, 13.64], [0.0, 4.67, 16.95], [-2.34, 2.34, 16.95], [-2.34, 2.33, 20.16], [-0.0, 4.67, 20.21], [0.02, 4.64, 23.35], [-2.34, 2.33, 23.61], [1.74, 2.9, 37.73], [1.16, 5.82, 36.89], [2.91, 4.08, 35.09], [-2.35, 2.32, 34.22], [1.74, 2.91, 32.35], [1.16, 5.83, 31.5], [2.92, 4.08, 29.64], [-2.34, 2.32, 28.89], [1.66, 3.0, 26.64], [1.33, 6.0, 26.17], [-4.11, 4.07, 37.73], [-4.69, 6.99, 36.89], [-2.93, 5.24, 35.09], [-3.52, 8.17, 34.22], [-4.1, 4.07, 32.35], [-4.68, 7.0, 31.5], [-2.93, 5.24, 29.64], [-3.41, 8.07, 28.7], [-4.14, 4.13, 27.1], [-4.68, 7.0, 26.12], [-0.6, 0.57, 37.73], [-1.18, 3.49, 36.89], [0.57, 1.74, 35.09], [-0.01, 4.66, 34.22], [-0.59, 0.57, 32.35], [-1.18, 3.49, 31.5], [0.57, 1.73, 29.64], [-0.01, 4.66, 28.72], [-0.53, 0.53, 27.09], [-1.34, 3.33, 26.17], [-1.77, 6.41, 37.73], [-7.02, 4.65, 36.89], [-5.27, 2.91, 35.09], [-5.85, 5.83, 34.22], [-1.76, 6.41, 32.35], [-7.02, 4.66, 31.5], [-5.26, 2.91, 29.64], [-5.95, 5.93, 28.71], [-1.67, 6.33, 26.64], [-7.01, 4.67, 26.11]], "relaxed_positions_A": [[-2.33, 7.01, 7.09], [-4.67, 4.68, 7.07], [-4.67, 4.68, 10.32], [-2.34, 7.02, 10.33], [-2.34, 7.01, 13.64], [-4.67, 4.67, 13.64], [-4.67, 4.67, 16.95], [-2.34, 7.01, 16.95], [-2.36, 7.02, 20.24], [-4.68, 4.67, 20.25], [-4.53, 4.51, 23.5], [-2.58, 7.23, 24.09], [2.34, 2.34, 7.09], [0.0, 0.01, 7.07], [0.0, 0.01, 10.32], [2.34, 2.34, 10.33], [2.34, 2.34, 13.64], [0.0, 0.0, 13.64], [0.0, 0.0, 16.95], [-7.01, 7.01, 16.95], [-6.99, 6.99, 20.24], [-4.67, 9.34, 20.24], [-0.15, 0.13, 23.5], [-6.78, 6.76, 24.09], [-2.33, 2.34, 7.09], [0.0, 4.68, 7.07], [0.0, 4.68, 10.32], [-2.34, 2.34, 10.33], [-2.34, 2.34, 13.64], [0.0, 4.67, 13.64], [0.0, 4.67, 16.95], [-2.34, 2.34, 16.95], [-2.34, 2.33, 20.2], [-0.0, 4.67, 20.17], [0.02, 4.64, 23.34], [-2.34, 2.32, 23.61], [1.74, 2.91, 37.75], [1.16, 5.82, 36.91], [2.91, 4.08, 35.11], [-2.35, 2.33, 34.24], [1.75, 2.91, 32.37], [1.16, 5.83, 31.52], [2.93, 4.07, 29.63], [-2.34, 2.32, 28.89], [1.66, 3.0, 26.69], [1.33, 6.0, 26.17], [-4.1, 4.08, 37.75], [-4.68, 6.99, 36.91], [-2.93, 5.25, 35.11], [-3.51, 8.17, 34.24], [-4.1, 4.08, 32.37], [-4.68, 7.0, 31.52], [-2.94, 5.25, 29.63], [-3.44, 8.09, 28.72], [-4.13, 4.1, 27.07], [-4.68, 7.0, 26.14], [-0.6, 0.57, 37.75], [-1.18, 3.49, 36.91], [0.58, 1.74, 35.11], [-0.01, 4.66, 34.24], [-0.59, 0.57, 32.37], [-1.17, 3.49, 31.52], [0.58, 1.72, 29.63], [-0.01, 4.66, 28.8], [-0.56, 0.55, 27.06], [-1.35, 3.32, 26.17], [-1.77, 6.41, 37.75], [-7.02, 4.66, 36.91], [-5.27, 2.91, 35.11], [-5.85, 5.83, 34.24], [-1.76, 6.41, 32.37], [-7.02, 4.66, 31.52], [-5.27, 2.92, 29.63], [-5.92, 5.9, 28.73], [-1.67, 6.32, 26.68], [-7.02, 4.66, 26.14]], "largest_force_eV_per_A": 0.031}, "notes_on_the_results": {"warnings": ["The Fermi level has reached r²SCAN's own conduction band, whose carriers hold it back, so the barriers are less sure. The edges are read just behind the relaxed atoms."]}, "run_times": ["structure search with the learned potential PET-MAD and D3 (76 atoms): 119 s on 16 vCPUs (AMD EPYC).", "r²SCAN+rVV10 potentials and edges of a bulk crystal in our DFT code (2 atoms): 7 s on 16 vCPUs (Intel Xeon).", "HSE06 band edges of a bulk crystal in our DFT code (2 atoms): 6 s on 16 vCPUs (AMD EPYC).", "r²SCAN+rVV10 relaxation of a slab in our DFT code, 3 runs (36 to 76 atoms): 30 to 418 s each on 16 vCPUs (Intel Xeon).", "r²SCAN+rVV10 single point of a slab in our DFT code, 3 runs (36 to 76 atoms): 79 to 336 s each on 16 vCPUs (Intel Xeon)."]}